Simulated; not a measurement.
{"series": "Adsorption of the compounds SiX4 on hydroxylated wurtzite ZnO(10-10), with 3.0 terminal OH, 3.0 bridging OH and 3.0 H₂O per nm²", "what_changes": "the ligands", "about": "These values are gathered from the members' own records, and the series may have further members that aren't given here. A pair of members is compared in the methods that have both. The methods disagree on it if two put it in opposite orders, each by more than any stated margin, and it's otherwise too close to tell if one is within that margin. Signs are counted likewise. A percentage is null where the mean size is within the margin. Agreement between methods doesn't show that they're right.", "quantities": [{"quantity": "adsorption energy, in eV", "methods_and_checks": ["Plane-wave PAW DFT, with one adsorbate in a periodic slab's cell. A learned potential proposed the poses, r²SCAN+rVV10 relaxed the best, and the other functionals took its lowest structure, which they relaxed again on metals and left as it was elsewhere, so another form may be lower in them. Each value is for the lowest structure found in which the adsorbate stays whole, counted from the clean slab and the free adsorbate, and is negative for binding. A member that reacted in every start, or in effect in its lowest structure, is missing. Reactions weren't searched for and no barrier was calculated, so a member with no remark on a lower product may be only metastable too. Members can also differ in their cell, as each one's coverage shows, and unlike surfaces in their slab's thickness and in how fully they're ended."], "members": [{"member": "SiH4", "note": "0.7 per nm²; no bond to the surface; its class is unchecked against measurements", "r²SCAN+rVV10": -0.32, "rev-vdW-DF2": -0.25, "RPBE-D3": -0.32, "HSE06-D3": -0.34, "ωB97M-V": -0.32}, {"member": "SiF4", "note": "0.7 per nm²; Si bonded to the surface's O at 1.83 Å, hydrogen-bonded, with 1 O–H bond of the slab opened; its class is unchecked against measurements", "r²SCAN+rVV10": -1.09, "rev-vdW-DF2": -0.55, "RPBE-D3": -0.33, "HSE06-D3": -0.9, "ωB97M-V": -1.12}, {"member": "SiCl4", "note": "0.7 per nm²; Si bonded to the surface's O at 1.75 Å, hydrogen-bonded, with 1 Si–Cl bond much stretched, with 1 O–H bond of the slab opened; the search also met a lower product of a reaction, at -1.76 eV in r²SCAN+rVV10; its class is unchecked against measurements; its own record has a doubt", "r²SCAN+rVV10": -0.87, "rev-vdW-DF2": -0.37, "RPBE-D3": -0.18, "HSE06-D3": -0.86, "ωB97M-V": -0.94}, {"member": "Si(OEt)4", "note": "0.7 per nm²; hydrogen-bonded; its class is unchecked against measurements", "r²SCAN+rVV10": -1.02, "rev-vdW-DF2": -0.81, "RPBE-D3": -0.95, "HSE06-D3": -0.96, "ωB97M-V": -1.0}], "agreement": {"margin": 0.05, "all methods": {"on_each_member's_sign": {"agree": 4, "disagree": 0}, "on_each_pair's_order": {"agree": 2, "disagree": 2, "too_close_to_tell": 2}}, "rev-vdW-DF2 against r²SCAN+rVV10": {"on_each_member's_sign": {"agree": 4, "disagree": 0}, "on_each_pair's_order": {"agree": 5, "disagree": 1}, "mean_difference": 0.33, "mean_absolute_difference_as_percent_of_the_mean_size": 40.0, "mean_absolute_difference_in_changes_between_members_as_percent_of_their_mean_size": 69.1}, "RPBE-D3 against r²SCAN+rVV10": {"on_each_member's_sign": {"agree": 4, "disagree": 0}, "on_each_pair's_order": {"agree": 3, "disagree": 2, "too_close_to_tell": 1}, "mean_difference": 0.38, "mean_absolute_difference_as_percent_of_the_mean_size": 46.1, "mean_absolute_difference_in_changes_between_members_as_percent_of_their_mean_size": 117.9}, "HSE06-D3 against r²SCAN+rVV10": {"on_each_member's_sign": {"agree": 4, "disagree": 0}, "on_each_pair's_order": {"agree": 4, "disagree": 1, "too_close_to_tell": 1}, "mean_difference": 0.06, "mean_absolute_difference_as_percent_of_the_mean_size": 8.5, "mean_absolute_difference_in_changes_between_members_as_percent_of_their_mean_size": 27.6}, "ωB97M-V against r²SCAN+rVV10": {"on_each_member's_sign": {"agree": 4, "disagree": 0}, "on_each_pair's_order": {"agree": 6, "disagree": 0}, "mean_difference": -0.02, "mean_absolute_difference_as_percent_of_the_mean_size": 3.6, "mean_absolute_difference_in_changes_between_members_as_percent_of_their_mean_size": 12.2}}}]}